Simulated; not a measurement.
{"reaction": "NbCl5 + SiH(CH3)3 → NbHCl4 + SiCl(CH3)3", "what": "Exchange of ligands in the gas: Cl on Nb changes places with H on the Si of SiH(CH3)3.", "about": "One reaction of two uncharged molecules in the gas. The first is a precursor for atomic layer or chemical vapour deposition, a fragment of one or the product of its earlier exchanges, and the other a co-reactant, etchant, by-product or radical that it may meet. Such reactions run where doses overlap, and are only analogues of those on a surface. The reaction was listed by rule, so the same pair may react faster in another way, and its molecules may never have been made. Each is taken as a monomer, though some, such as BH3 and many of Al's, dimerise. Formulas show which atoms are joined, and no multiple bonds.", "method": {"program": "PySCF 2.15.1, in Gaussian basis sets with density fitting. Elements beyond Kr have scalar-relativistic core potentials, and lighter ones no relativity.", "search": "The learned potential OrbMol-v2 searched each molecule's shapes, conformers and spins. It sought the path from random guesses with the bonds half made, and by drawing the free molecules together, and followed each saddle down on both sides. Isomers of one complex are taken to interconvert freely.", "structures": "The lowest few forms of each molecule and the lowest path's saddles were relaxed in ωB97X-D3(BJ), in def2-TZVP with def2-SVP on C and H. So were that path's intermediates, and the reactants' complex and the deepest one where the potential binds them by over 34 kJ/mol, in one whole spin. That functional also gave the harmonic vibrations (by finite differences), the dipoles, the Mayer bond orders and the Hirshfeld charges, whose free atoms are spherical, spin-restricted Hartree–Fock ones.", "energies": "Single points on those structures in def2-TZVPD, with no counterpoise correction. ωB97M-V is the main method, and each molecule has the spin that is lowest in it. Open shells are unrestricted, and so is a singlet saddle, pair's complex or molecule with a partly filled d shell, where ωB97X-D3(BJ) finds that lower. Those states were tested for stability only in that functional, from which the others start. The d⁰ molecules of Cr, Ru and Os were tested too, unless a doubt says otherwise, but are taken as open shells only where all four functionals prefer that by 8 kJ/mol or more, since exact exchange favours it. Other singlet molecules are restricted and untested. r²SCAN has no exact exchange, and usually puts barriers too low. Spin–orbit coupling is left out, but for the levels of free O, OH and halogen atoms, which are from separate first-order PBE0 runs in our DFT code.", "CCSD(T)": "On restricted Hartree–Fock orbitals with a frozen core, in def2-TZVPP, plus MP2's change on going to def2-QZVPP. It isn't extrapolated to a complete basis. Transition metals' outer s and p shells, and the d shells of Ga to Br and In to I, are correlated in these valence bases with no counterpoise correction, which overbinds their saddles and complexes (by up to 26 kJ/mol, or 39%, in a few tests in MP2).", "thermal_terms": "Ideal gases at 1 bar, of rigid rotors with unscaled harmonic vibrations, each in one conformer. The entropy of modes under about 100 cm⁻¹ is damped by Grimme's formula. All the methods share these terms.", "rates": "Transition-state theory from the free reactants over each saddle, with Eckart's tunnelling. That is in series with their meeting, as hard spheres 5 Å across, and with the products' parting, by detailed balance with such a meeting (or for a single product, with its falling apart at kT/h). They're forward rates, in the limit of high pressure, with any complex in a steady state. An error of 10 kJ/mol changes one eightfold at 300 °C. The shared entropies' error can be tenfold too, and isn't in the spread."}, "known_errors": ["Against measurements on small molecules, ωB97M-V missed three of our five marks. Its reaction enthalpies are off by 7 kJ/mol on average (8%) in 27 cases with no transition metal, which passed, and by 20 (24%) in 14 with one, which missed. Its 16 rates of abstraction are off threefold on average, which passed. Its 12 other rates are off twentyfold, and their changes between like cases by 106%, which missed. The worst are its only two of transition metals: Ti(NMe2)4 with NH3 is ten million times too slow, for no known reason, and Fe(CO)4 with H2, which changes spin, 20,000 times too fast. Its 20 activation energies are off by 7 kJ/mol (42%), which missed. In that order CCSD(T), which lacks that Ti case, is off by 6%, 16%, elevenfold, eightfold and 21%. Four more cases have no calculated rate. Nearly all the rates are of silanes and germanes, and none is of Mo, W, Ru, Rh or Ir, nor of an exchange between centres, a silylation, an addition to an oxo or a transfer of O.", "In 47 random cases with a rate, most of them small, a separate search from other random starts gave one over ten times higher in 1 (2%), by 300,000 times, and over ten times lower in 2.", "DFT refines only the potential's lowest saddle for a stage, unless that fails. "], "molecules": {"NbCl5": {"spin": "singlet", "reacting_bonds": ["Nb–Cl 2.30 Å, order 1.13"], "charges_e": ["Nb +0.74"], "dipole_D": 0.02, "symmetry_number": 6}, "SiH(CH3)3": {"spin": "singlet", "reacting_bonds": ["Si–H 1.49 Å, order 0.94"], "charges_e": ["Si +0.36"], "dipole_D": 0.64, "symmetry_number": 3}, "NbHCl4": {"spin": "singlet", "reacting_bonds": ["Nb–H 1.70 Å, order 0.95"], "charges_e": ["Nb +0.70"], "dipole_D": 0.23, "symmetry_number": 2}, "SiCl(CH3)3": {"spin": "singlet", "reacting_bonds": ["Si–Cl 2.08 Å, order 1.09"], "charges_e": ["Si +0.39"], "dipole_D": 2.32, "symmetry_number": 3}}, "reaction_enthalpy_at_298_K_kJ_mol": {"ωB97M-V": -22.3, "PW6B95-D3(BJ)": -8.3, "PBE0-D3(BJ)": -12.0, "r²SCAN-D4": -2.5, "CCSD(T)": -11.6, "range": "19.8 kJ/mol, 175% of their mean size", "signs": "agree"}, "of_which_zero_point_kJ_mol": 0.1, "reaction_entropy_at_298_K_J_mol_K": 13.0, "ωB97M-V_reaction_free_energy_at_1_bar_kJ_mol": {"100 °C": -27.4, "200 °C": -29.0, "300 °C": -30.7, "400 °C": -32.5}, "paths": [{"whole_spin": "singlet", "tries": 128, "path": "The lowest found. A lower one may exist.", "stages": [{"saddle_between": "the reactants' complex and the products' complex, by descents on the potential, whose saddle is like this one", "imaginary_mode_cm-1": "164i", "enthalpy_over_the_free_reactants_at_298_K_kJ_mol": {"ωB97M-V": 37.7, "PW6B95-D3(BJ)": 37.2, "PBE0-D3(BJ)": 35.5, "r²SCAN-D4": 46.0, "range": "10.5 kJ/mol, 27% of their mean size", "signs": "agree"}, "of_which_zero_point_kJ_mol": 4.1, "entropy_at_298_K_J_mol_K": -170.9, "parting": ["Nb–Cl 2.54 Å, order 0.63", "Si–H 1.79 Å, order 0.26"], "forming": ["Nb–H 1.77 Å, order 0.63", "Si–Cl 2.40 Å, order 0.55"], "other_bonds_between_the_two": ["Nb–Si 3.29 Å, order 0.18"], "charge_on_the_first_reactants_atoms_e": -0.08, "structure_Å": "Nb 0.00 0.00 0.00; Cl 2.22 0.38 -0.41; Cl -0.57 1.74 -1.75; Cl 0.48 -1.71 1.41; Cl -2.08 -0.91 -0.44; Cl -0.51 1.73 1.37; C -0.37 -1.99 -3.39; H -0.54 -2.26 -4.45; H -1.17 -2.45 -2.79; H 0.59 -2.42 -3.07; Si -0.38 -0.12 -3.27; H 0.22 -0.59 -1.65; C 1.16 0.55 -4.05; H 2.03 0.42 -3.38; H 1.37 -0.02 -4.98; H 1.07 1.61 -4.30; C -2.00 0.40 -4.02; H -2.18 -0.19 -4.94; H -2.02 1.47 -4.27; H -2.82 0.19 -3.32"}], "lowest_complexes_found": [{"what": "the reactants' complex", "enthalpy_over_the_free_reactants_at_298_K_kJ_mol": {"ωB97M-V": -42.7, "PW6B95-D3(BJ)": -46.6, "PBE0-D3(BJ)": -46.4, "r²SCAN-D4": -40.8, "range": "5.8 kJ/mol, 13% of their mean size", "signs": "agree"}, "entropy_at_298_K_J_mol_K": -151.0, "parting": ["Nb–Cl 2.32 Å, order 1.09", "Si–H 1.51 Å, order 0.60"], "forming": ["Nb–H 1.99 Å, order 0.26", "Si–Cl 3.56 Å, order 0.00"], "other_bonds_between_the_two": ["Nb–Si 3.45 Å, order 0.14"], "charge_on_the_first_reactants_atoms_e": -0.12}]}], "rates": {"°C": [100, 200, 300, 400], "log10_rate_constant_cm3_per_molecule_and_s": {"ωB97M-V": [-20.7, -19.5, -18.6, -18.0], "PW6B95-D3(BJ)": [-20.6, -19.4, -18.6, -18.0], "PBE0-D3(BJ)": [-20.4, -19.2, -18.4, -17.8], "r²SCAN-D4": [-21.8, -20.4, -19.4, -18.7], "range": [1.4, 1.2, 1.0, 0.9]}, "ωB97M-V_log10_chance_per_collision": [-11.1, -10.0, -9.2, -8.6], "ωB97M-V_limited_at_300_°C_by": "a saddle", "ωB97M-V_tunnelling_factor_at_the_highest_saddle": [1.0, 1.0, 1.0, 1.0]}, "run_times": ["search over shapes, conformers and spins, with the learned potential OrbMol-v2, 4 runs (6 to 14 atoms): 17 to 29 s each on 4 vCPUs (AMD EPYC, Intel Xeon).", "ωB97X-D3(BJ) relaxations and vibrations, and single points in four functionals, in PySCF, 3 runs (6 to 14 atoms): 277 to 462 s each on 8 vCPUs (AMD EPYC, Intel Xeon).", "ωB97X-D3(BJ) relaxations and vibrations, and single points in four functionals, in PySCF (14 atoms): 213 s on 4 vCPUs (AMD EPYC).", "search for a reaction's path, with the learned potential OrbMol-v2, 2 runs (20 atoms): 322 to 412 s each on 16 vCPUs (Intel Xeon).", "ωB97X-D3(BJ) saddle search and vibrations, and single points in four functionals, in PySCF (20 atoms): 1,979 s on 16 vCPUs (Intel Xeon).", "ωB97X-D3(BJ) relaxation of a complex, its vibrations, and single points in four functionals, in PySCF (20 atoms): 2,178 s on 16 vCPUs (AMD EPYC).", "CCSD(T) in a triple-zeta basis, and MP2 in that and a quadruple-zeta one, in PySCF, 2 runs (6 to 14 atoms): 504 to 583 s each on 16 vCPUs (AMD EPYC).", "CCSD(T) in a triple-zeta basis, and MP2 in that and a quadruple-zeta one, in PySCF, 2 runs (6 to 14 atoms): 419 to 525 s each on 8 vCPUs (Intel Xeon)."]}